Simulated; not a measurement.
{"film": "amorphous In–Ga–Zn oxide (In:Ga:Zn = 1:1:4)", "defect": "one added O", "series": "Added O atoms in amorphous In–Ga–Zn oxide (In:Ga:Zn = 1:1:4), from site to site", "method": "Plane-wave PAW DFT in our DFT code, at the one k-point (¼, ¼, ¼) and at the film's own fixed lattice. r²SCAN found the structures, with the middle of a smooth cutoff at 330 eV in the searches and then at 540 eV. HSE06, DD-PBE0 and HISS are single points at those structures, at 510 eV. DD-PBE0 has 1/ε∞ = 0.272 of exact exchange, by the film's calculated ε∞, and HISS is a double range-separated hybrid. An even number of electrons was relaxed without spin, and then tested for a lower magnetic state in r²SCAN, but in the hybrids only at a peroxide's saddles with a narrow gap. \"HSE06, relaxed\" is no single point, but has each structure converged again in HSE06. At each charge DFT relaxed starting structures about the site. Where a first round of those gave a form of the wanted sort, with an even number of electrons, a learned potential proposed more. The lowest form of that sort was taken, which needn't be the lowest in the cell. Where hops were searched, it then settled, step by step, into any lower minimum that it reaches with its charge kept, either over less than 0.2 eV or, if that minimum is no hop away, by a way no higher than its lowest hop. The film wasn't annealed about it. At −2 the added O is an oxide ion like the rest, and is taken to be the one that is left over when all O are matched to the perfect film's sites by the least movement. At 0 two O are bonded, as a peroxide. The first starts lay within about 3.5 Å of the chosen O, and were followed wherever they relaxed to. The charge −1, which has one hole within 4.2 Å of the added O, was searched from their forms. A single hole counts as trapped if two atoms have at least 0.45 of its spin in r²SCAN, by Hirshfeld's moments. r²SCAN tends to spread a hole, and to distort the film too little about it. It may find none where a hybrid would, and the hybrids' single points may bind one too weakly. That, or a missed form, would make the correlation energy U too low. So a hole was also relaxed in HSE06 directly, with the metals pushed back from one O near the defect, and the spin set there. It began from r²SCAN's lowest minimum, or from the form with no hole, and r²SCAN's starts may include its result. In \"HSE06, relaxed\", levels and comparisons between sites take the lower of the two forms, unless that hole went over 4.2 Å away. Where it's over 0.1 eV the lower, those comparisons leave out the other methods' values that involve this charge, as a film's means always do. They leave out those values in every method where HSE06's hole didn't stay at the defect, and r²SCAN's lies over 0.2 eV above one that spread or went elsewhere. A hop moves the defect by over 1.5 Å, or changes which anions are bonded to each other. It keeps its charge all the way, and in r²SCAN has a barrier back of at least 0.15 eV. Ways on which the charge leaves for a band weren't aimed at, and don't count. An oxide ion often moves by pushing on the next, so any O within 3 Å of it may make that move. But where the spare's own place moves no more than 1.5 Å, it's called a rearrangement, and isn't ranked among the ion's hops. A peroxide's paths were searched without spin, so a lower one on which its two holes part would be missed. A hop's barrier is r²SCAN's highest saddle over the start, with no zero-point energy or correction for images. Where it has several, those within 0.1 eV of that one were tested too, and some lower ones, as where its prefactor is large. So was every saddle at which a peroxide's bond is over 1.6 Å long, or shared with a third O, as the hybrids raise those. Its rate adds the waiting time over any of them that lengthens the wait by a quarter or more in some method. An untested one may still be the slowest. A rate is along that one way, and counts no time in any minimum but the start. A hop's end may fall further. A single hop may be undone, so these aren't the activation energies of diffusion. Climbing-image nudged elastic bands (NEBs) ran towards the likeliest neighbouring minima. A saddle was sought at each hump, and any that converged was relaxed down both sides, until saddles, or NEBs with no hump, joined the two ends, or a few rounds had run. The lowest hops found are given, with each sort of end in turn. Rates are from harmonic transition-state theory with quantum modes and no thermal expansion, times Skodje and Truhlar's tunnelling factor for a parabolic barrier. A prefactor is one saddle's rate divided by exp(−barrier/kT), so it includes the zero-point energy, which the barrier leaves out. Every method's rate has r²SCAN's prefactor, in which any other mode within 15 cm⁻¹ of zero counts as 15. The modes are the whole cell's, at the lower cutoff. Structures and charges are r²SCAN's. A way that was still unjoined after a few rounds of NEBs was dropped, unless those put it under every joined hop, in which case more were run. In, Ga and Zn count as bonded to O, F or N within 2.65, 2.35 and 2.5 Å, and to Cl within 0.35 more. Two anions are bonded within 2.1 Å, or 2.3 with Cl. A metal's count of O leaves out an added O₂. Its bond to O is broken or made if it passes that length by 0.15 Å on both sides.", "film's_making": "The film is modelled by 6 cubic, periodic and stoichiometric cells of 156 atoms, with no surface and no hydrogen of their own. A learned potential cooled each from a melt, at 10 K/ps from 1,900 to 700 K, at no pressure. 2 more of this film's cells were dropped for beginning to crystallise. r²SCAN relaxed the cells to zero pressure, though a cube keeps a shear stress of about 1 GPa, and aged them: it put a vacancy (neutral, and +2) or a proton at each O, or a hydride beside each metal atom, relaxed, undid that and relaxed again, and kept any form that was over 0.04 eV lower with no O–O or metal–metal bond. A wider search can still find lower ones. A sputtered or ALD film isn't made so, and its structure may differ.", "known_errors": "At 14 sites of seven such defects in two compositions, r²SCAN's search was repeated with about twice the starts and paths. Two, of F and Cl in an O's place, found lower starts and hadn't ended. Of the others' 14 lowest barriers, eight stayed within 0.05 eV, and six fell, by 3 to 23%, so a lower hop is often missed. Converged again in cells four times as large, in r²SCAN at the lower cutoff, 13 barriers moved by 0.06 eV (root mean square; 4% of their mean), and one of them by about 20%. Another, which moves 26 atoms, didn't converge there. At the same structures, 94 r²SCAN barriers, none of them O₂'s, differed in VASP by 0.05 eV (root mean square; 4% of their mean), and the oxide ion's by 9%. Against the RPA at the same structures, 131 barriers of F, Cl, N₂ and the oxide ion differed by 8% in r²SCAN, 4% in HSE06, 5% in DD-PBE0 and 14% in HISS (root mean squares, over their mean of 1.3 eV). But 31 of a peroxide were on average 5% under the RPA's in r²SCAN, and 28% over it in HSE06, 33% in DD-PBE0 and 55% in HISS. These defects' prefactors weren't tested, and nor was the harmonic approximation.", "lab_check": "We know of no measured barrier or rate that is surely this defect's, so these values are unchecked.", "cell": {"atoms": "In12 Ga12 Zn48 O84", "side_Å": 12.52, "film's_density_g/cm³": 5.7}, "site": "cell 4, site 130, an O that was chosen at random, apart from its cell's others", "charges": [{"charge": "−2", "start": {"it_is": "an oxide ion", "its_anions": [{"atom": "O", "its_metals_(and_how_many_O_each_has)": "Zn at 1.87 Å (4 O), Zn at 1.92 Å (4 O), In at 2.07 Å (6 O)", "Bader_charge_e": -1.26}]}, "other_charges'_lowest_forms,_with_electrons_at_the_conduction_edge": {"0": {"away_Å": 2.2, "over_this_start,_with_that_move_but_no_barrier_eV": {"r²SCAN": 2.02, "HSE06": 2.48, "DD-PBE0": 3.29, "HISS": 3.53, "HSE06, relaxed": 2.53}}, "−1": {"away_Å": 0.2, "over_this_start,_with_that_move_but_no_barrier_eV": {"HSE06, relaxed": 1.41}}}, "search": "22 relaxations at neighbouring places, 17 NEBs and 16 saddles, some of which may be the same", "hops": [{"hop": "the spare oxide ion moves on", "the_spare's_place_moves,_whichever_O_takes_it,_by_Å": 5.44, "saddles_on_the_way": 1, "film's_change": {"furthest_move": "O by 2.90 Å", "move_over_0.5_Å": "4 O and 3 Zn", "bonds_broken": "1 In–O, 1 Ga–O and 8 Zn–O", "bonds_made": "1 In–O, 1 Ga–O and 9 Zn–O"}, "saddle": {"its_unstable_mode_moves_most": "O", "moving_O's_metals": "Ga at 1.80 Å (5 O), Zn at 1.83 Å (4 O)", "atoms_within_3.5_Å_of_the_moving_O_xyz": "O 0.00 0.00 0.00; Ga 0.86 1.58 -0.13; Zn -1.80 -0.27 0.11; O 2.32 0.66 -1.01; O -0.87 2.54 0.99; O -1.91 -1.33 1.86; Zn -0.14 1.65 2.51; Zn 1.47 0.08 -2.65; Zn 2.17 0.13 2.18; O 1.78 2.00 1.54; Zn -0.78 -2.76 1.24; O -2.37 -1.58 -1.36; O 0.19 -3.31 -0.36; O 2.71 -1.48 1.35; O -1.84 0.97 -2.66; O 0.74 3.14 -1.06", "imaginary_wavenumber_cm⁻¹": 70}, "end": {"it_is": "an oxide ion", "its_anions": [{"atom": "O", "its_metals_(and_how_many_O_each_has)": "Zn at 1.97 Å (4 O), Zn at 2.06 Å (5 O), In at 2.15 Å (6 O), Zn at 2.24 Å (5 O)", "Bader_charge_e": -1.29}]}, "end_over_the_start_eV": {"r²SCAN": 0.17, "HSE06": 0.2, "DD-PBE0": 0.22, "HISS": 0.31, "HSE06, relaxed": 0.21}, "barrier_eV": {"r²SCAN": 0.9, "HSE06": 1.01, "DD-PBE0": 1.04, "HISS": 1.19, "HSE06, relaxed": 1.01}, "barrier's_range_across_methods": {"eV": 0.29, "percent_of_their_mean": 28}, "zero-point_change_eV": -0.06, "rates": {"100 °C": {"prefactor_THz": 66.0, "log10_of_the_rate_per_second": {"r²SCAN": 1.6, "HSE06": 0.2, "DD-PBE0": -0.2, "HISS": -2.2, "HSE06, relaxed": 0.1}, "range_in_decades": 3.8}, "250 °C": {"prefactor_THz": 55.0, "log10_of_the_rate_per_second": {"r²SCAN": 5.0, "HSE06": 4.0, "DD-PBE0": 3.7, "HISS": 2.3, "HSE06, relaxed": 4.0}, "range_in_decades": 2.7}, "400 °C": {"prefactor_THz": 51.0, "log10_of_the_rate_per_second": {"r²SCAN": 6.9, "HSE06": 6.2, "DD-PBE0": 5.9, "HISS": 4.8, "HSE06, relaxed": 6.1}, "range_in_decades": 2.1}}}, {"hop": "the spare oxide ion moves on", "the_spare's_place_moves,_whichever_O_takes_it,_by_Å": 4.87, "saddles_on_the_way": 5, "film's_change": {"furthest_move": "O by 2.98 Å", "move_over_0.5_Å": "8 O, 3 Zn and 1 In", "bonds_broken": "3 In–O, 1 Ga–O and 7 Zn–O", "bonds_made": "2 In–O, 2 Ga–O and 8 Zn–O"}, "saddle": {"its_unstable_mode_moves_most": "O", "moving_O's_metals": "In at 2.07 Å (5 O), Zn at 2.08 Å (5 O), In at 2.10 Å (5 O), Zn at 2.39 Å (5 O)", "atoms_within_3.5_Å_of_the_moving_O_xyz": "O 0.00 0.00 0.00; In 1.78 -1.01 0.33; Zn -1.86 0.68 -0.63; In 0.55 1.93 0.59; Zn 0.26 -0.78 -2.24; Zn -1.14 -2.29 -0.40; O -1.78 -0.91 -1.76; O 2.17 0.82 1.35; O 0.72 -2.41 -0.95; O -2.18 0.80 1.40; O -0.92 2.43 -0.80; Ga -1.67 -0.73 2.19; O -1.15 -2.33 1.50; O 0.73 1.10 -2.82; O 2.90 -0.43 -1.32; Zn 2.46 1.31 -1.81", "imaginary_wavenumber_cm⁻¹": 88}, "end": {"it_is": "an oxide ion", "its_anions": [{"atom": "O", "its_metals_(and_how_many_O_each_has)": "Zn at 2.02 Å (4 O), In at 2.10 Å (6 O), Zn at 2.19 Å (5 O), In at 2.20 Å (5 O), Zn at 2.23 Å (5 O)", "Bader_charge_e": -1.31}]}, "end_over_the_start_eV": {"r²SCAN": 1.07, "HSE06": 1.09, "DD-PBE0": 1.09, "HISS": 1.16, "HSE06, relaxed": 1.08}, "barrier_eV": {"r²SCAN": 1.29, "HSE06": 1.29, "DD-PBE0": 1.31, "HISS": 1.44, "HSE06, relaxed": 1.29}, "barrier's_range_across_methods": {"eV": 0.15, "percent_of_their_mean": 12}, "zero-point_change_eV": -0.03, "other_saddles_that_slow_it": [{"over_r²SCAN's_highest_eV": {"r²SCAN": -0.02, "HSE06": 0.01, "DD-PBE0": 0.01, "HISS": -0.01}, "imaginary_wavenumber_cm⁻¹": 66, "zero-point_change_eV": -0.03, "prefactor_THz": {"100 °C": 39.0, "250 °C": 37.0, "400 °C": 36.0}}], "rates": {"100 °C": {"prefactor_THz": 19.0, "log10_of_the_rate_per_second": {"r²SCAN": -4.2, "HSE06": -4.3, "DD-PBE0": -4.6, "HISS": -6.3, "HSE06, relaxed": -4.4}, "range_in_decades": 2.1}, "250 °C": {"prefactor_THz": 17.0, "log10_of_the_rate_per_second": {"r²SCAN": 0.7, "HSE06": 0.6, "DD-PBE0": 0.5, "HISS": -0.8, "HSE06, relaxed": 0.6}, "range_in_decades": 1.5}, "400 °C": {"prefactor_THz": 17.0, "log10_of_the_rate_per_second": {"r²SCAN": 3.5, "HSE06": 3.4, "DD-PBE0": 3.3, "HISS": 2.3, "HSE06, relaxed": 3.4}, "range_in_decades": 1.2}}, "notes": ["Its rates count the other saddle given too, while the barrier and the prefactor beside them are those of r²SCAN's highest alone. A height over it is from single points at both saddles, as the search left them, with spin tested only at a narrow gap. Relaxed HSE06 takes HSE06's."]}], "barriers_of_the_other_hops_that_were_found,_in_r²SCAN_at_the_lower_cutoff_eV": [1.32, 1.34, 1.61], "notes": ["r²SCAN's search also met a minimum 0.12 eV under the start, with the defect 5.7 Å away and 9 of the atoms moved by over 0.5 Å."]}, {"charge": "0", "start": {"it_is": "a peroxide ion", "bonds": ["O–O at 1.493 Å"], "its_anions": [{"atom": "O", "its_metals_(and_how_many_O_each_has)": "Ga at 1.96 Å (4 O), Zn at 2.13 Å (4 O), In at 2.57 Å (6 O)", "Bader_charge_e": -0.73}, {"atom": "O", "its_metals_(and_how_many_O_each_has)": "Zn at 1.94 Å (4 O), In at 2.26 Å (6 O)", "Bader_charge_e": -0.68}]}, "other_charges'_lowest_forms,_with_electrons_at_the_conduction_edge": {"−1": {"away_Å": 2.4, "over_this_start,_with_that_move_but_no_barrier_eV": {"HSE06, relaxed": -1.12}}, "−2": {"away_Å": 2.2, "over_this_start,_with_that_move_but_no_barrier_eV": {"r²SCAN": -2.02, "HSE06": -2.48, "DD-PBE0": -3.29, "HISS": -3.53, "HSE06, relaxed": -2.53}}}, "search": "36 relaxations at neighbouring places, 14 NEBs and 16 saddles, some of which may be the same", "hops": [{"hop": "the O–O bond passes to another pair of O", "saddles_on_the_way": 1, "film's_change": {"furthest_move": "O by 1.37 Å", "move_over_0.5_Å": "1 O", "bonds_broken": "1 Zn–O", "bonds_made": "1 Zn–O"}, "saddle": {"its_unstable_mode_moves_most": "O", "bonds": ["O–O at 1.974 Å"], "its_anions": [{"atom": "O", "its_metals_(and_how_many_O_each_has)": "Zn at 2.07 Å (4 O), Zn at 2.10 Å (5 O), Zn at 2.10 Å (4 O), In at 2.27 Å (6 O)", "Bader_charge_e": -1.02}, {"atom": "O", "its_metals_(and_how_many_O_each_has)": "Zn at 1.90 Å (4 O), Zn at 2.15 Å (5 O), In at 2.22 Å (6 O)", "Bader_charge_e": -0.73}], "moving_O's_metals": "Zn at 1.90 Å (4 O), Zn at 2.15 Å (5 O), In at 2.22 Å (6 O)", "atoms_within_3.5_Å_of_the_moving_O_xyz": "O 0.00 0.00 0.00; Zn 0.45 1.84 0.15; O -1.55 0.27 -1.20; Zn 0.30 -0.05 -2.12; O 1.59 -0.88 1.15; In -1.79 -1.20 0.51; O -0.41 -2.50 -0.58; O 2.12 -0.91 -1.98; O 2.27 1.99 -0.58; O -0.96 -1.66 2.46; O 0.95 2.27 1.93; In 1.93 -2.46 -0.54; Ga 0.76 -2.25 2.14; Zn 2.18 0.59 2.36; Zn -1.94 2.29 -1.40; O -0.22 3.21 -1.09", "imaginary_wavenumber_cm⁻¹": 229}, "end": {"it_is": "a peroxide ion", "bonds": ["O–O at 1.520 Å"], "its_anions": [{"atom": "O", "its_metals_(and_how_many_O_each_has)": "Zn at 2.11 Å (4 O), Zn at 2.14 Å (4 O), In at 2.27 Å (6 O)", "Bader_charge_e": -0.73}, {"atom": "O", "its_metals_(and_how_many_O_each_has)": "Zn at 1.93 Å (4 O), Zn at 1.96 Å (4 O), In at 2.35 Å (6 O)", "Bader_charge_e": -0.72}]}, "end_over_the_start_eV": {"r²SCAN": 0.16, "HSE06": 0.17, "DD-PBE0": 0.17, "HISS": 0.16, "HSE06, relaxed": 0.16}, "barrier_eV": {"r²SCAN": 0.73, "HSE06": 1.28, "DD-PBE0": 1.34, "HISS": 1.6, "HSE06, relaxed": 1.23}, "barrier's_range_across_methods": {"eV": 0.87, "percent_of_their_mean": 70}, "zero-point_change_eV": -0.05, "rates": {"100 °C": {"prefactor_THz": 31.0, "log10_of_the_rate_per_second": {"r²SCAN": 3.6, "HSE06": -3.7, "DD-PBE0": -4.6, "HISS": -8.1, "HSE06, relaxed": -3.2}, "range_in_decades": 11.7}, "250 °C": {"prefactor_THz": 24.0, "log10_of_the_rate_per_second": {"r²SCAN": 6.3, "HSE06": 1.1, "DD-PBE0": 0.4, "HISS": -2.0, "HSE06, relaxed": 1.5}, "range_in_decades": 8.3}, "400 °C": {"prefactor_THz": 22.0, "log10_of_the_rate_per_second": {"r²SCAN": 7.8, "HSE06": 3.8, "DD-PBE0": 3.3, "HISS": 1.4, "HSE06, relaxed": 4.1}, "range_in_decades": 6.5}}, "notes": ["At the saddle, in HSE06, DD-PBE0 and HISS, it's at least partly spin-polarised, though the structure was found without spin."]}], "barriers_of_the_other_hops_that_were_found,_in_r²SCAN_at_the_lower_cutoff_eV": [1.11, 1.2, 1.33, 1.6, 1.63, 1.65], "notes": ["In r²SCAN, HSE06, DD-PBE0, HISS and relaxed HSE06, another charge's lowest form lies under the top of every hop that was found, so it may sooner change its charge in a film that has free electrons. Doing so in place may take more."]}], "note_on_the_runs": "A run of rough relaxations has up to four, with the time of all and the steps of the longest.", "run_times": ["rough r²SCAN relaxations of a search, in our DFT code, 15 runs (157 atoms): 339 to 1,440 s each on 4 vCPUs (AMD EPYC, AMD EPYC 9755, Intel Xeon).", "rough r²SCAN bands, with their saddles and descents, in our DFT code, 31 runs (157 atoms): 175 to 7,292 s each on 4 vCPUs (AMD EPYC, AMD EPYC 9755, Intel Xeon).", "r²SCAN saddle search and single point, in our DFT code, 3 runs (157 atoms): 259 to 847 s each on 8 vCPUs (AMD EPYC 9755, Intel Xeon).", "single points in HSE06, DD-PBE0, HISS, with the search for lower states, in our DFT code, 6 runs (157 atoms): 36 to 244 s each on one H100.", "HSE06 saddle search and single point, in our DFT code, 3 runs (157 atoms): 32 to 33 s each on one H100.", "r²SCAN relaxation and single point, in our DFT code, 3 runs (157 atoms): 185 to 779 s each on 8 vCPUs (AMD EPYC 9755, Intel Xeon).", "HSE06 relaxation and single point, in our DFT code, 3 runs (157 atoms): 22 to 28 s each on one H100.", "the whole cell's rough r²SCAN force constants, by finite differences, in our DFT code, 6 runs (157 atoms): 151 to 185 s each on one H100.", "single points in r²SCAN, HSE06, DD-PBE0, HISS, with the search for lower states, in our DFT code, 2 runs (157 atoms): 41 to 43 s each on one H100."]}